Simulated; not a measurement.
{"property": "nucleation of a metal on a surface: a small cluster, flat against heaped", "metal": "Ni", "atoms": 4, "substrate": "graphene", "series": ["Ni clusters on graphene, by the number of atoms", "Clusters of 4 atoms on graphene, by the metal", "Clusters of 4 Ni atoms, by the substrate"], "slab": "It's one free-standing layer. Its cell has 50 atoms.", "method": "Plane-wave PAW DFT, with a dipole correction, a 4×4 k-mesh and 0.05 eV of Gaussian smearing, from which the energies are extrapolated to none. r²SCAN+rVV10 (cutoff 510 eV) chose the structures. PBEsol (420 eV) and rev-vdW-DF2 (420 eV) relaxed those again wherever they give a value, with no wider search. Each of these has its own lattice constant. In the DFT code each final energy had a search for lower electronic states with collinear spins, which doesn't try every magnetic order. There is no spin–orbit, zero-point or thermal term, and no vibrations were calculated. The free atom is in each method's lowest state, which needn't be the real atom's.", "search": "The learned potentials PET-MAD-S v1.6.0 and PET-OMat-S v1.0.0 (with D3) and a third one relaxed 450 random, grown and altered starts, and any that split or came within 4.3 Å of its periodic image was dropped. r²SCAN+rVV10 at 450 eV on a 2×2 k-mesh shifted off Γ began to relax 19 of their low structures, and went on with 7, of which 3 had the full settings. A potential also chose some of the relaxations' steps, but every structure here ends on DFT's own forces (at most 0.06 eV/Å, or 0.08 in the other relaxed methods).", "definitions": "A cluster is heaped if an atom sits on top of others, or stands over 1.2 Å above one and clearly further from the slab, so an upright one counts. Any other is called flat, and can be tilted, puckered or even three-dimensional. Either may be a saddle. One under which a bond of the slab has parted counts apart, as reacted. Reactions, alloying and defects weren't searched for. But for their difference, the energies are of the lower of flat and heaped, and a positive binding is a gain.", "known_errors": "This method missed our own marks against measurements. In r²SCAN+rVV10, dimers' binding on metals had a median error of 47% (0.09 eV; always guessing the measured median gives 34%), too strong in 6 of 14, with the right sign in 10 of 11 changes over 0.1 eV. Lone atoms' binding, nearly all on metals, had a median error of 26% (0.53 eV; always guessing the measured median gives 15%), too strong in 21 of 26, with the right sign in 48 of 62 changes over 0.1 eV. Whether the flat cluster of six is the lower gave the observed wetting in 50 of 59 pairs, and wrongly said 'wets' in 9 and 'does not wet' in 0, while guessing that metals alone are wetted gets 50. No nitride, silica or passivated face was among these. A search of twice the effort from another seed, on 25 random pairs of this sort, ended over 0.1 eV lower for 8 of 129 structures and as much higher for 1 (by at most 1.2 eV, or 11% of that one's binding against free atoms). It found 6 forms that the first hadn't, and missed 3. With a denser mesh (and a metal one layer thicker) or a wider sheet, the binding per atom of 12 clusters of four against free atoms moved by at most 0.09 eV (2%). Heaped less flat moved by at most 0.11 eV (10% of its mean size), but for one case whose new search missed the lowest heap, by 2.0 eV.", "doubts": ["Some of these results are doubtful; see the notes after them."], "energies_eV": {"heaped less flat, for the whole cluster (positive if flat is lower)": {"r²SCAN+rVV10": -0.84, "PBEsol": -0.79, "rev-vdW-DF2": -0.82}, "binding per atom, against lone adatoms": {"r²SCAN+rVV10": 1.28, "PBEsol": 1.04, "rev-vdW-DF2": 1.14}, "binding of the last atom, against a lone adatom": {"r²SCAN+rVV10": 1.94, "PBEsol": 2.0, "rev-vdW-DF2": 1.89}, "energy per atom over the bulk metal": {"r²SCAN+rVV10": 2.38, "PBEsol": 2.32, "rev-vdW-DF2": 2.18}, "binding per atom, against free atoms": {"r²SCAN+rVV10": 2.47, "PBEsol": 3.13, "rev-vdW-DF2": 2.69}, "binding against two clusters, of 2 and 2 atoms": {"r²SCAN+rVV10": 2.4, "PBEsol": 3.33, "rev-vdW-DF2": 2.8}}, "agreement_on_the_sign": {"heaped less flat, for the whole cluster (positive if flat is lower)": "all 3 methods agree", "binding per atom, against lone adatoms": "all 3 methods agree"}, "structures_in_r²SCAN+rVV10": {"surface_cell_ang": [[12.27, 0.0], [6.14, 10.63]], "flat": {"shape": "planar", "raised_atoms": 0, "distances_between_neighbours_ang": [2.2, 2.32, 2.32, 2.32, 2.32], "each_atom's_nearest_in_the_slab_ang": ["C 2.15, C 2.15", "C 2.15, C 2.15", "C 1.95, C 2.06", "C 1.95, C 2.06"], "heights_over_the_clean_slab's_highest_atom_but_H_ang": [2.12, 2.12, 2.01, 2.01], "largest_move_of_a_slab_atom_but_H_ang": 0.16, "bader_charge_e": 0.77, "atoms'_Hirshfeld_moments_muB": [0.8, 0.8, 0.3, 0.3], "moment_of_the_cell_muB": 2.0, "work_function_eV": 4.24, "binding_within_the_cluster_lifted_off_and_frozen_eV": 7.22, "binding_of_that_frozen_cluster_to_the_slab_eV": 1.82, "distance_to_its_periodic_image_ang": 9.0, "atoms_from_its_middle_ang": ["Ni 0.55 -0.95 0.05", "Ni -0.55 0.95 0.05", "Ni -1.76 -1.02 -0.05", "Ni 1.76 1.02 -0.05"], "nearest_slab_atoms_ang": ["C -1.24 -0.72 -1.91", "C 1.24 0.71 -1.91", "C 2.48 1.43 -1.95", "C -2.48 -1.43 -1.95", "C 1.24 -0.73 -1.97", "C -1.24 0.73 -1.97", "C -0.01 1.44 -1.97", "C 0.01 -1.44 -1.97", "C 2.46 2.85 -2.01", "C -2.46 -2.85 -2.01", "C 3.70 0.70 -2.01", "C -3.70 -0.71 -2.01", "C 2.47 -1.43 -2.08", "C -2.47 1.43 -2.08", "C 0.00 2.86 -2.08", "C 0.00 -2.86 -2.08", "C 1.23 3.55 -2.06", "C -1.23 -3.55 -2.06", "C 3.69 -0.71 -2.06", "C -3.69 0.71 -2.06"]}, "heaped": {"shape": "three-dimensional", "raised_atoms": 1, "distances_between_neighbours_ang": [2.28, 2.28, 2.28, 2.28, 2.28, 2.28], "each_atom's_nearest_in_the_slab_ang": ["C 2.09, C 2.09", "C 4.08", "C 2.09, C 2.09", "C 2.08, C 2.09"], "heights_over_the_clean_slab's_highest_atom_but_H_ang": [2.01, 3.88, 2.01, 2.01], "largest_move_of_a_slab_atom_but_H_ang": 0.06, "bader_charge_e": 0.76, "atoms'_Hirshfeld_moments_muB": [0.7, 0.6, 0.7, 0.7], "moment_of_the_cell_muB": 2.5, "work_function_eV": 3.46, "binding_within_the_cluster_lifted_off_and_frozen_eV": 7.49, "binding_of_that_frozen_cluster_to_the_slab_eV": 2.39, "distance_to_its_periodic_image_ang": 10.4, "atoms_from_its_middle_ang": ["Ni 1.31 0.01 -0.47", "Ni 0.00 0.00 1.40", "Ni -0.66 1.14 -0.46", "Ni -0.65 -1.14 -0.47"], "nearest_slab_atoms_ang": ["C -0.01 -1.43 -2.43", "C -1.25 0.73 -2.42", "C 1.24 -0.70 -2.43", "C 1.24 0.72 -2.43", "C -0.01 1.44 -2.42", "C -1.25 -0.71 -2.43", "C -0.01 -2.85 -2.46", "C 2.47 -1.42 -2.46", "C 2.47 1.44 -2.46", "C -2.48 -1.42 -2.46", "C -2.48 1.44 -2.46", "C -0.01 2.86 -2.46", "C -1.24 -3.55 -2.48", "C 3.69 -0.70 -2.48", "C 3.69 0.72 -2.48", "C -2.47 -2.84 -2.48", "C -2.47 2.85 -2.48", "C -1.24 3.56 -2.48"]}}, "lone_adatom": {"binding_against_the_free_atom_eV": {"r²SCAN+rVV10": 1.19, "PBEsol": 2.09, "rev-vdW-DF2": 1.55}, "in_r²SCAN+rVV10": {"each_atom's_nearest_in_the_slab_ang": ["C 2.09, C 2.09, C 2.09, C 2.09, C 2.09, C 2.09"], "heights_over_the_clean_slab's_highest_atom_but_H_ang": [1.5], "largest_move_of_a_slab_atom_but_H_ang": 0.03, "bader_charge_e": 0.49, "atoms'_Hirshfeld_moments_muB": [0.0], "moment_of_the_cell_muB": 0.0, "work_function_eV": 3.7}}, "free_atom's_unpaired_electrons": {"r²SCAN+rVV10": 2.0, "PBEsol": 2.0, "rev-vdW-DF2": 2.0}, "bulk_metal_cohesive_energy_eV": {"r²SCAN+rVV10": 4.85, "PBEsol": 5.46, "rev-vdW-DF2": 4.88}, "clean_slab_in_r²SCAN+rVV10": {"work_function_eV": 4.27}, "other_runs": "Those of the lone adatom, the clean slab and the other references are in this pair's record of two atoms, and each smaller cluster's in its own.", "notes_on_the_results": {"doubts": ["The program questioned the state or energy of the free atom in rev-vdW-DF2 (unfinished_search)."]}, "run_times": ["relaxations with a learned potential, and not DFT, 5 runs (54 atoms): 1 to 20 s each on one shared H100.", "search for a cluster's structures on the learned potential PET-MAD-S v1.6.0 (54 atoms): 281 s on 8 vCPUs (AMD EPYC).", "search for a cluster's structures on the learned potential PET-OMat-S v1.0.0 (54 atoms): 242 s on 8 vCPUs (AMD EPYC).", "r²SCAN+rVV10 points of a first look at a cluster, in the DFT code, 11 runs (54 atoms): 46 to 90 s each on 8 vCPUs (AMD EPYC).", "r²SCAN+rVV10 points of a first look at a cluster (first steps chosen on PET-MAD-S v1.6.0, corrected to them), in the DFT code, 4 runs (54 atoms): 63 to 75 s each on 8 vCPUs (AMD EPYC).", "r²SCAN+rVV10 points of a first look at a cluster (first steps chosen on PET-OMat-S v1.0.0, corrected to them), in the DFT code, 4 runs (54 atoms): 59 to 117 s each on 8 vCPUs (AMD EPYC, Intel Xeon).", "r²SCAN+rVV10 points that relax a cluster, in the DFT code, 5 runs (54 atoms): 83 to 172 s each on 8 vCPUs (AMD EPYC, Intel Xeon).", "r²SCAN+rVV10 points that relax a cluster (first steps chosen on PET-MAD-S v1.6.0, corrected to them), in the DFT code, 2 runs (54 atoms): 81 to 99 s each on 8 vCPUs (AMD EPYC, Intel Xeon).", "r²SCAN+rVV10 points that relax a cluster, with the search for lower states, in the DFT code, 2 runs (54 atoms): 191 to 672 s each on 16 vCPUs (AMD EPYC, Intel Xeon).", "r²SCAN+rVV10 points that relax a cluster, with the search for lower states (first steps chosen on PET-MAD-S v1.6.0, corrected to them), in the DFT code (54 atoms): 576 s on 16 vCPUs (Intel Xeon).", "PBEsol points that relax a cluster, with the search for lower states, in the DFT code, 2 runs (54 atoms): 140 to 180 s each on 16 vCPUs (AMD EPYC, Intel Xeon).", "rev-vdW-DF2 points that relax a cluster, with the search for lower states, in the DFT code, 2 runs (54 atoms): 102 to 165 s each on 16 vCPUs (AMD EPYC).", "r²SCAN+rVV10 single points of a cluster lifted off its slab, with the search for lower states, in the DFT code, 2 runs (4 atoms): 292 to 739 s each on 8 vCPUs (AMD EPYC, Intel Xeon)."]}